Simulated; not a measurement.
{"formula": "LaMnOSe2", "space_group": "C2/m", "property": "band gap", "method": {"name": "HSE06, without phonons or spin–orbit coupling", "program": "dft", "known_error": "In our tests HSE06 gave no result for about one crystal in 500."}, "notes": ["The remaining notes are on the crystal's structure and ground state.", "Without a U, r²SCAN can turn an insulating sulfide or selenide with moments into a metal, as r²SCAN did GaV₄S₈ in our tests, though most such metals had no gap in HSE06 either.", "r²SCAN can give a metal moments that are too large, or that the real one lacks, and can choose the wrong order."], "values": {"band_gap_eV": null}, "structure": {"cell": {"a": 11.499, "b": 3.968, "c": 8.569, "beta": 90.97}, "sites": [["La", "4i", 0.2288, 0, 0.6925], ["Mn", "2a", 0, 0, 0], ["Mn", "2d", 0, 0.5, 0.5], ["O", "4i", 0.3361, 0, 0.4429], ["Se", "4i", 0.0467, 0, 0.2975], ["Se", "4i", 0.3571, 0, 0.029]], "relaxed_in": "r²SCAN", "starting_structure": "a guess, made by putting other elements into another crystal's structure, and relaxing or resizing it with learned potentials"}, "ground_state": {"method": "r²SCAN", "program": "dft", "energy_above_hull_meV_per_atom": 2, "band_gap_eV": 0.0, "magnetic_order": "ferromagnetic"}, "notes_on_the_results": {"notes": ["HSE06 gave no result. The run of HSE06 didn't finish."]}, "run_times": {"this_property": ["HSE06 single point with band energies, unfinished, 2 runs (10 atoms, 96 k-points, bands at 10 k-points, spin-polarised): 5.0 h each on 16 vCPUs (AMD EPYC).", "PBEsol+U single point, 2 runs (10 atoms, 12 k-points, spin-polarised): 7 to 8 s each on 4 vCPUs (AMD EPYC).", "PBEsol+U search for the lowest filling of the orbitals (10 atoms, 12 k-points, spin-polarised, light settings): 9 s on 4 vCPUs (AMD EPYC).", "Together these used 160 vCPU-hours."]}}